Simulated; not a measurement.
{"material": "Fm-3m HfC(100) on P4/nmm CaHBr(001)", "family": "metals on semiconductors and insulators", "design": {"substrate": "CaHBr", "film": "HfC", "fit": 1}, "method": "One abrupt interface between two stoichiometric slabs in vacuum, at 0 K, with the film strained to the substrate. Indices are on the axes of each space group's standard setting. Each crystal was relaxed beforehand in r²SCAN+rVV10 in VASP. The learned potential PET-MAD ranked its faces and endings, and with D3 chose the arrangement, and but for magnetic metals and some other magnets set the film's thinning and inner displacements and each slab's far face, which DFT holds as they are. r²SCAN+rVV10 in our DFT code (PAW, 480 eV, dipole correction) relaxed up to 6 Å on each side of the interface, and the same atoms of each slab alone, for up to three pairs of endings. The values are those of the pair with the highest work of separation less the cost of its two cuts, which is the potential's less what the bare slabs gain in DFT. Band edges are those of the unstrained bulk crystals in HSE06, plus any spin–orbit shift from r²SCAN in VASP, lined up by the atoms' potentials in each slab's middle, and followed to the interface along any field there.", "check_against_measurements": {"summary": "The barriers were compared with published measurements on 249 pairs, whatever face was measured and with a pair's two barriers related by its measured gap, and were 0.45 eV off for electrons and 0.53 for holes (root mean square), with the largest misses on wide gaps. Their differences between two substrates under one metal beat predicting none, though for electrons only narrowly without the gaps of over 5 eV, but those between two metals on one substrate didn't: they were 0.44 eV off against 0.38, though 70% of those measured at 0.2 eV or more had the right sign. The works were compared with those of 62 pairs, mostly from liquid drops on ceramics or glass and then raised by 28% (the median by which the solid metals' calculated surface energies exceed their liquids' measured surface tensions), and were 0.76 J/m² too high on average, most of all on nitrides, SiC and diamond, and their differences were worse than predicting none (1.04 against 0.54 J/m²). The dipole is unchecked. Where two metals' barriers were calculated to differ by 0.65 eV or more, the measured difference was typically a third of that, so a ranking of metals is the calculation's, and may not hold in real contacts. The 25 electron barriers that were calculated at 0.6 eV or less, with 1.5 eV or more for holes, were 0.5 eV too low on average. About a fifth of the library was added after this comparison: most of its magnets, ordered alloys and semimetals, every crystal of over 24 atoms, and those with Pr, Nd or a noble gas. Eleven electron barriers with those metals, seven of them Cr's, were then 0.77 eV off, or 0.43 without Cr on BN, which was 2.2 eV too low. Three more were stopped unfinished.", "properties": {"electron barrier": {"bar": "missed, with an error in a change of substrate of 0.63 eV, against a bar of 0.40 and 1.31 for predicting no change", "least_change_taken_as_resolved": "0.65 eV"}, "hole barrier": {"bar": "missed, with an error in a change of substrate of 0.80 eV, against a bar of 0.40 and 1.71 for predicting no change", "least_change_taken_as_resolved": "0.8 eV"}}, "failed": {"a barrier's change between two metals on one substrate": "an error of 0.44 eV, against a bar of 0.40 and 0.38 for predicting no change", "work of separation": "an error in a change of 1.04 J/m², against a bar of 0.45 and 0.54 for predicting no change"}}, "warnings": ["Nothing tests how far the two crystals would react in time, or whether this interface could be grown. Other faces, endings or oxygen contents can give very different values."], "caution": "Some of these results are doubtful; see the notes after them.", "substrate": {"formula": "CaHBr", "space_group": "P4/nmm", "lattice_lengths_A": [3.84, 3.84, 7.88], "face": "(001)", "cells_in_the_ending": 1, "outer_planes_before_relaxing": "Br, Ca at 1.3 Å, H₂ at 2.6 Å", "on_the_relaxed_bare_face": "each element's outermost atom lies at a depth of 0.0 Å for Br, 1.4 Å for Ca and 2.6 Å for H", "hse06_gap_eV": 5.15, "r2scan_rvv10_gap_without_spin_orbit_coupling_eV": 4.43, "spin_orbit_coupling_included": true, "bare_ionisation_energy_eV": 7.41, "bare_electron_affinity_eV": 2.26}, "film": {"formula": "HfC", "space_group": "Fm-3m", "lattice_lengths_A": [4.632, 4.632, 4.632], "face": "(100)", "cells_in_the_ending": 1, "outer_planes_before_relaxing": "HfC, HfC at 2.3 Å", "on_the_relaxed_bare_face": "each element's outermost atom lies at a depth of 0.0 Å for C and 0.0 Å for Hf", "note": "The lattice lengths are the unstrained crystal's, and the bare levels the strained film's.", "bare_work_function_eV": 4.3}, "fit": "5 cells of HfC(100) on 4 of CaHBr(001), with [031] along [100], in 59.0 Å² and 122 atoms; the film is strained by +4.9% and +4.9% in the plane and −1.7% along its normal", "values": {"electron_barrier_eV": 1.66, "hole_barrier_eV": 3.49, "work_of_separation_J_per_m2": 0.31, "shortest_distance_across_A": 3.47, "interface_dipole_eV": 0.38}, "standard_errors": {}, "definitions": {"electron_barrier_eV": "The substrate's conduction edge less the Fermi level.", "hole_barrier_eV": "The Fermi level less the substrate's valence edge.", "work_of_separation_J_per_m2": "The energy to part the interface into two relaxed slabs, with the film still strained.", "shortest_distance_across_A": "The shortest distance between an atom of the substrate and one of the film.", "interface_dipole_eV": "How far joining raises the film's levels against the substrate's, from where a common vacuum level puts them."}, "search": ["the learned potential PET-MAD, with D3's dispersion, relaxed 32 placings, and has a work of separation of 0.27 J/m² for this one", "CaHBr ends, before relaxing and in one cell of its face, in Br, Ca at 1.3 Å, H₂ at 2.6 Å", "HfC ends, before relaxing and in one cell of its face, in HfC, HfC at 2.3 Å"], "other_endings": [], "bonding": "shortest distance across 3.47 Å (Hf–Br, the film's atom first); contacts within 1.17 times their covalent radii and 0.7 Å of both atoms' shortest: none", "structure": {"cell_A": [[7.681, 0.0, 0.0], [0.0, 7.681, 0.0], [0.0, 0.0, 48.0]], "symbols": "Br Ca H H Ca Br Br Ca H H Ca Br Br Ca H H Ca Br Br Ca H H Ca Br Br Ca H H Ca Br Br Ca H H Ca Br Br Ca H H Ca Br Br Ca H H Ca Br Br Ca H H Ca Br Br Ca H H Ca Br Br Ca H H Ca Br Br Ca H H Ca Br Hf C Hf C Hf C Hf C Hf C Hf C Hf C Hf C Hf C Hf C Hf C Hf C Hf C Hf C Hf C Hf C Hf C Hf C Hf C Hf C Hf C Hf C Hf C Hf C Hf C", "substrate_atoms": 72, "positions_from_the_learned_potential_A": [[1.92, 0.0, 7.32], [7.68, 1.92, 8.68], [7.68, 0.0, 9.96], [1.91, 1.92, 9.96], [1.91, 0.0, 11.26], [0.0, 1.92, 12.56], [1.92, 0.0, 15.23], [0.0, 1.92, 16.54], [0.0, 0.0, 17.83], [1.92, 1.92, 17.83], [1.92, 0.0, 19.13], [0.0, 1.92, 20.44], [1.92, 0.0, 23.11], [7.67, 1.92, 24.4], [7.67, 0.01, 25.7], [1.91, 1.93, 25.71], [1.92, 7.68, 26.95], [7.59, 1.98, 28.31], [1.92, 3.84, 7.32], [7.68, 5.76, 8.68], [7.68, 3.84, 9.96], [1.91, 5.76, 9.96], [1.91, 3.84, 11.26], [0.0, 5.76, 12.56], [1.92, 3.84, 15.23], [0.0, 5.76, 16.54], [0.0, 3.84, 17.83], [1.92, 5.76, 17.83], [1.92, 3.84, 19.13], [0.0, 5.76, 20.44], [1.92, 3.84, 23.11], [0.0, 5.77, 24.4], [0.01, 3.85, 25.71], [1.94, 5.75, 25.71], [1.92, 3.84, 26.99], [0.07, 5.84, 28.3], [5.76, 0.0, 7.32], [3.84, 1.92, 8.68], [3.84, 0.0, 9.96], [5.75, 1.92, 9.96], [5.75, 0.0, 11.26], [3.84, 1.92, 12.56], [5.76, 0.0, 15.23], [3.84, 1.92, 16.54], [3.84, 0.0, 17.83], [5.76, 1.92, 17.83], [5.76, 0.0, 19.13], [3.84, 1.92, 20.44], [5.76, 0.0, 23.11], [3.84, 1.92, 24.39], [3.84, 7.66, 25.71], [5.73, 1.92, 25.71], [5.75, 0.0, 27.0], [3.75, 1.81, 28.37], [5.76, 3.84, 7.32], [3.84, 5.76, 8.68], [3.84, 3.84, 9.96], [5.75, 5.76, 9.96], [5.75, 3.84, 11.26], [3.84, 5.76, 12.56], [5.76, 3.84, 15.23], [3.84, 5.76, 16.54], [3.84, 3.84, 17.83], [5.76, 5.76, 17.83], [5.76, 3.84, 19.13], [3.84, 5.76, 20.44], [5.76, 3.84, 23.11], [3.84, 5.76, 24.39], [3.83, 3.82, 25.72], [5.77, 5.77, 25.7], [5.76, 3.84, 26.95], [3.95, 5.68, 28.37], [4.88, 5.57, 40.61], [4.11, 3.26, 40.68], [4.11, 3.27, 38.4], [4.87, 5.57, 38.44], [4.88, 5.57, 36.14], [4.11, 3.27, 36.14], [4.12, 3.27, 33.88], [4.87, 5.57, 33.84], [4.86, 5.56, 31.65], [4.11, 3.29, 31.63], [6.41, 2.5, 40.61], [5.64, 0.19, 40.68], [5.65, 0.19, 38.4], [6.41, 2.5, 38.44], [6.41, 2.5, 36.14], [5.64, 0.2, 36.14], [5.64, 0.19, 33.87], [6.41, 2.49, 33.85], [6.43, 2.51, 31.67], [5.65, 0.19, 31.59], [1.8, 4.03, 40.61], [1.04, 1.73, 40.68], [1.04, 1.73, 38.4], [1.8, 4.03, 38.44], [1.8, 4.03, 36.14], [1.04, 1.73, 36.14], [1.04, 1.72, 33.89], [1.8, 4.03, 33.86], [1.8, 4.03, 31.69], [1.06, 1.73, 31.63], [3.34, 0.96, 40.61], [2.57, 6.34, 40.68], [2.57, 6.34, 38.4], [3.34, 0.96, 38.44], [3.34, 0.96, 36.14], [2.57, 6.34, 36.14], [2.57, 6.35, 33.88], [3.34, 0.96, 33.85], [3.33, 0.98, 31.65], [2.55, 6.35, 31.62], [0.27, 7.11, 40.61], [7.18, 4.8, 40.68], [7.18, 4.8, 38.4], [0.26, 7.1, 38.44], [0.27, 7.11, 36.14], [7.18, 4.8, 36.14], [7.17, 4.8, 33.88], [0.26, 7.1, 33.85], [0.27, 7.09, 31.67], [7.18, 4.78, 31.62]], "relaxed_positions_A": [[1.92, 0.0, 7.32], [7.68, 1.92, 8.68], [7.68, 0.0, 9.96], [1.91, 1.92, 9.96], [1.91, 0.0, 11.26], [0.0, 1.92, 12.56], [1.92, 0.0, 15.23], [0.0, 1.92, 16.54], [0.0, 0.0, 17.83], [1.92, 1.92, 17.83], [1.92, 0.0, 19.13], [0.0, 1.92, 20.44], [1.92, 0.0, 23.11], [7.67, 1.92, 24.42], [7.68, 0.01, 25.7], [1.91, 1.92, 25.7], [1.92, 7.68, 26.97], [7.61, 1.98, 28.3], [1.92, 3.84, 7.32], [7.68, 5.76, 8.68], [7.68, 3.84, 9.96], [1.91, 5.76, 9.96], [1.91, 3.84, 11.26], [0.0, 5.76, 12.56], [1.92, 3.84, 15.23], [0.0, 5.76, 16.54], [0.0, 3.84, 17.83], [1.92, 5.76, 17.83], [1.92, 3.84, 19.13], [0.0, 5.76, 20.44], [1.92, 3.84, 23.11], [0.0, 5.77, 24.42], [0.0, 3.86, 25.7], [1.94, 5.76, 25.7], [1.92, 3.84, 26.97], [0.06, 5.83, 28.3], [5.76, 0.0, 7.32], [3.84, 1.92, 8.68], [3.84, 0.0, 9.96], [5.75, 1.92, 9.96], [5.75, 0.0, 11.26], [3.84, 1.92, 12.56], [5.76, 0.0, 15.23], [3.84, 1.92, 16.54], [3.84, 0.0, 17.83], [5.76, 1.92, 17.83], [5.76, 0.0, 19.13], [3.84, 1.92, 20.44], [5.76, 0.0, 23.11], [3.84, 1.91, 24.41], [3.84, 7.67, 25.7], [5.74, 1.92, 25.7], [5.76, 0.0, 27.0], [3.77, 1.85, 28.34], [5.76, 3.84, 7.32], [3.84, 5.76, 8.68], [3.84, 3.84, 9.96], [5.75, 5.76, 9.96], [5.75, 3.84, 11.26], [3.84, 5.76, 12.56], [5.76, 3.84, 15.23], [3.84, 5.76, 16.54], [3.84, 3.84, 17.83], [5.76, 5.76, 17.83], [5.76, 3.84, 19.13], [3.84, 5.76, 20.44], [5.76, 3.84, 23.11], [3.85, 5.76, 24.41], [3.84, 3.83, 25.7], [5.77, 5.76, 25.7], [5.76, 3.84, 26.97], [3.91, 5.71, 28.34], [4.88, 5.56, 40.62], [4.11, 3.26, 40.68], [4.11, 3.26, 38.4], [4.88, 5.56, 38.44], [4.88, 5.56, 36.15], [4.11, 3.26, 36.15], [4.12, 3.26, 33.88], [4.88, 5.57, 33.86], [4.87, 5.55, 31.67], [4.11, 3.28, 31.64], [6.42, 2.49, 40.62], [5.65, 0.19, 40.68], [5.65, 0.19, 38.4], [6.41, 2.49, 38.44], [6.42, 2.49, 36.15], [5.65, 0.19, 36.15], [5.64, 0.19, 33.86], [6.42, 2.49, 33.86], [6.43, 2.5, 31.68], [5.66, 0.18, 31.61], [1.81, 4.03, 40.62], [1.04, 1.72, 40.68], [1.04, 1.72, 38.4], [1.8, 4.03, 38.44], [1.81, 4.03, 36.15], [1.04, 1.73, 36.15], [1.04, 1.72, 33.88], [1.81, 4.03, 33.87], [1.8, 4.03, 31.71], [1.07, 1.73, 31.64], [3.34, 0.96, 40.62], [2.58, 6.33, 40.68], [2.58, 6.33, 38.4], [3.34, 0.95, 38.44], [3.34, 0.96, 36.15], [2.58, 6.33, 36.15], [2.58, 6.34, 33.88], [3.35, 0.96, 33.86], [3.33, 0.97, 31.67], [2.55, 6.34, 31.64], [0.27, 7.1, 40.62], [7.18, 4.79, 40.68], [7.19, 4.8, 38.4], [0.27, 7.1, 38.44], [0.27, 7.1, 36.15], [7.18, 4.8, 36.15], [7.18, 4.8, 33.88], [0.27, 7.1, 33.86], [0.28, 7.09, 31.68], [7.18, 4.77, 31.64]], "largest_force_eV_per_A": 0.022}, "notes_on_the_results": {"known_limit": "Against measurements of liquid metals on crystals with a gap, this method's works of separation did worse than predicting no change. They are those of ideal, clean faces, and can be many times the measured ones, above all on diamond, SiC and nitrides. "}, "run_times": ["structure search with the learned potential PET-MAD and D3 (122 atoms): 100 s on 16 vCPUs (AMD EPYC).", "r²SCAN+rVV10 potentials and edges of a bulk crystal in our DFT code (6 atoms): 5 s on 16 vCPUs (AMD EPYC).", "HSE06 band edges of a bulk crystal in our DFT code (6 atoms): 5 s on 16 vCPUs (AMD EPYC).", "r²SCAN+rVV10 relaxation of a slab in our DFT code, 3 runs (50 to 122 atoms): 16 to 381 s each on 16 vCPUs (Intel Xeon).", "r²SCAN+rVV10 single point of a slab in our DFT code, 3 runs (50 to 122 atoms): 44 to 299 s each on 16 vCPUs (Intel Xeon)."]}